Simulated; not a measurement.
{"series": "Single impacts of an atom at 25 eV on Si(100)-(2×1), with one F on each dimer atom, along the normal, aimed at a point 0.1 Å from the highest Si atom", "what_changes": "the projectile", "about": "These values are gathered from the members' own records, and the series may have further members that aren't given here. A pair of members is compared in the methods that have both. The methods disagree on it if two put it in opposite orders, each by more than any stated margin, and it's otherwise too close to tell if one is within that margin. Signs are counted likewise. A percentage is null where the mean size is within the margin. Agreement between methods doesn't show that they're right.", "quantities": [{"quantity": "the share of its energy that the projectile takes away, in %", "methods_and_checks": ["Each value is from one trajectory of a neutral atom into a slab at rest, by Born–Oppenheimer dynamics in VASP in the functional that is named. It hasn't been checked against measurements. The periodic cells are small, which can change what leaves and the damage. Such cells were tested against much larger ones with Ar, on a learned potential. Where either cell lost an atom off its top, both lost as many in about 70%. The counts of broken bonds differed by 28% of their mean. Bonds are judged by distance."], "members": [{"member": "H", "note": "In r²SCAN: The H goes right through the slab, and keeps 15.63 eV (62.5% of its energy). Nothing else leaves within 65 fs. The impact reaches the slab's back, so the slab wasn't relaxed. Its own record lists a doubt."}, {"member": "He", "note": "In r²SCAN: The He is reflected, and keeps 8.89 eV (35.6% of its energy). Nothing else leaves within 517 fs. No bond is left broken or new. Its own record lists a doubt.", "r²SCAN": 35.6}, {"member": "F", "note": "In r²SCAN: The F stays, and once relaxed lies 0.9 Å above the host's top, bonded to 1 Si (1.61 Å). Nothing leaves within 468 fs. Once relaxed, atoms of the slab that have moved by over 1 Å: 1 Si and 1 F (the deepest began level with the host's top). The furthest move is 1.31 Å. Bonds between its remaining atoms that are broken: 1 Si–Si. New ones: none.", "r²SCAN": 0.0}, {"member": "Ne", "note": "In r²SCAN: The Ne is reflected, and keeps 1.20 eV (4.8% of its energy). Nothing else leaves within 447 fs. Once relaxed, atoms of the slab that have moved by over 1 Å: 1 F (it began 1.5 Å above the host's top). The furthest move is 7.46 Å. Bonds between its remaining atoms that are broken: 1 Si–F and 1 Si–Si. New ones: 2 Si–F (1.76 to 1.77 Å).", "r²SCAN": 4.8}, {"member": "Cl", "note": "In r²SCAN: The Cl stays, and once relaxed lies 1.9 Å above the host's top, bonded to 1 Si (2.11 Å). Nothing leaves within 490 fs. Once relaxed, atoms of the slab that have moved by over 1 Å: 1 Si and 2 F (the deepest began level with the host's top). The furthest move is 7.33 Å. Bonds between its remaining atoms that are broken: 2 Si–Si and 1 Si–F. New ones: 2 Si–F (1.76 to 1.78 Å).", "r²SCAN": 0.0}, {"member": "Ar", "note": "In r²SCAN: The Ar is reflected, and keeps 0.75 eV (3.0% of its energy). Nothing else leaves within 451 fs. Once relaxed, atoms of the slab that have moved by over 1 Å: 1 F (it began 1.5 Å above the host's top). The furthest move is 7.69 Å. Bonds between its remaining atoms that are broken: 1 Si–F and 1 Si–Si. New ones: 2 Si–F (1.76 Å).", "r²SCAN": 3.0}, {"member": "Kr", "note": "In r²SCAN: The Kr is reflected, and keeps 1.23 eV (4.9% of its energy). Nothing else leaves within 597 fs. Once relaxed, atoms of the slab that have moved by over 1 Å: 2 Si and 1 F (the deepest began level with the host's top). The furthest move is 7.55 Å. Bonds between its remaining atoms that are broken: 2 Si–Si and 1 Si–F. New ones: 2 Si–F and 1 Si–Si (1.76 to 2.68 Å).", "r²SCAN": 4.9}, {"member": "Xe", "note": "In r²SCAN: The Xe is reflected, and keeps 2.38 eV (9.5% of its energy). Nothing else leaves within 548 fs. Once relaxed, atoms of the slab that have moved by over 1 Å: 4 Si and 2 F (the deepest began 4.0 Å beneath the host's top). The furthest move is 7.63 Å. Bonds between its remaining atoms that are broken: 4 Si–Si and 1 Si–F. New ones: 3 Si–Si and 1 Si–F (1.64 to 2.66 Å).", "r²SCAN": 9.5}]}, {"quantity": "the projectile's greatest depth beneath the host's highest atom, in Å", "methods_and_checks": ["Each value is from one trajectory of a neutral atom into a slab at rest, by Born–Oppenheimer dynamics in VASP in the functional that is named. It hasn't been checked against measurements."], "members": [{"member": "H", "note": "It goes right through the slab. Its own record lists a doubt."}, {"member": "He", "note": "Its own record lists a doubt.", "r²SCAN": -0.7}, {"member": "F", "r²SCAN": -0.01}, {"member": "Ne", "r²SCAN": -1.51}, {"member": "Cl", "r²SCAN": 0.42}, {"member": "Ar", "r²SCAN": -0.92}, {"member": "Kr", "r²SCAN": -0.06}, {"member": "Xe", "r²SCAN": 0.42}]}, {"quantity": "the greatest kinetic energy of any of the slab's atoms, in eV", "methods_and_checks": ["Each value is from one trajectory of a neutral atom into a slab at rest, by Born–Oppenheimer dynamics in VASP in the functional that is named. It hasn't been checked against measurements."], "members": [{"member": "H", "note": "Its own record lists a doubt.", "r²SCAN": 2.27}, {"member": "He", "note": "Its own record lists a doubt.", "r²SCAN": 5.5}, {"member": "F", "r²SCAN": 14.39}, {"member": "Ne", "r²SCAN": 15.07}, {"member": "Cl", "r²SCAN": 14.74}, {"member": "Ar", "r²SCAN": 14.49}, {"member": "Kr", "r²SCAN": 10.74}, {"member": "Xe", "r²SCAN": 8.25}]}, {"quantity": "the potential energy at the step with the greatest force on the projectile, in eV", "methods_and_checks": ["Single points in VASP on structures from one r²SCAN trajectory for each member, counted from the slab at rest and the projectile far away. All the methods share those structures, and what an impact leaves is partly chance, so their agreement doesn't make a jump between members a trend. No such energy has been checked against a measurement."], "members": [{"member": "H", "note": "Its own record lists a doubt.", "r²SCAN": 18.78, "r²SCAN+rVV10": 18.74, "PBEsol": 18.42, "RPBE": 18.84}, {"member": "He", "note": "Its own record lists a doubt.", "r²SCAN": 13.35, "r²SCAN+rVV10": 13.31, "PBEsol": 12.66, "RPBE": 13.29}, {"member": "F", "r²SCAN": 7.18, "r²SCAN+rVV10": 7.1, "PBEsol": 6.29, "RPBE": 7.32}, {"member": "Ne", "r²SCAN": 10.43, "r²SCAN+rVV10": 10.37, "PBEsol": 10.01, "RPBE": 10.7}, {"member": "Cl", "r²SCAN": 8.15, "r²SCAN+rVV10": 8.0, "PBEsol": 7.37, "RPBE": 8.42}, {"member": "Ar", "r²SCAN": 8.53, "r²SCAN+rVV10": 8.43, "PBEsol": 8.12, "RPBE": 8.89, "HSE06": 8.52}, {"member": "Kr", "r²SCAN": 5.66, "r²SCAN+rVV10": 5.54, "PBEsol": 5.35, "RPBE": 6.02}, {"member": "Xe", "r²SCAN": 4.33, "r²SCAN+rVV10": 4.18, "PBEsol": 4.02, "RPBE": 4.68}], "agreement": {"margin": 0.2, "all methods": {"on_each_member's_sign": {"agree": 8, "disagree": 0}, "on_each_pair's_order": {"agree": 28, "disagree": 0}}, "r²SCAN+rVV10 against r²SCAN": {"on_each_member's_sign": {"agree": 8, "disagree": 0}, "on_each_pair's_order": {"agree": 28, "disagree": 0}, "mean_difference": -0.0925, "mean_absolute_difference_as_percent_of_the_mean_size": 1.0, "mean_absolute_difference_in_changes_between_members_as_percent_of_their_mean_size": 1.0}, "PBEsol against r²SCAN": {"on_each_member's_sign": {"agree": 8, "disagree": 0}, "on_each_pair's_order": {"agree": 28, "disagree": 0}, "mean_difference": -0.521, "mean_absolute_difference_as_percent_of_the_mean_size": 5.5, "mean_absolute_difference_in_changes_between_members_as_percent_of_their_mean_size": 4.9}, "RPBE against r²SCAN": {"on_each_member's_sign": {"agree": 8, "disagree": 0}, "on_each_pair's_order": {"agree": 28, "disagree": 0}, "mean_difference": 0.219, "mean_absolute_difference_as_percent_of_the_mean_size": 2.4, "mean_absolute_difference_in_changes_between_members_as_percent_of_their_mean_size": 3.4}}}, {"quantity": "the lasting energy of the relaxed slab and of all that left it, in eV", "methods_and_checks": ["Single points in VASP on structures from one r²SCAN trajectory for each member, counted from the slab at rest and the projectile far away. All the methods share those structures, and what an impact leaves is partly chance, so their agreement doesn't make a jump between members a trend. No such energy has been checked against a measurement. The periodic cells are small, which can change what leaves and the damage. Such cells were tested against much larger ones with Ar, on a learned potential. Where either cell lost an atom off its top, both lost as many in about 70%. The counts of broken bonds differed by 28% of their mean. Bonds are judged by distance."], "members": [{"member": "H", "note": "The impact reaches the slab's back, so the slab wasn't relaxed. Its own record lists a doubt."}, {"member": "He", "note": "No bond is left broken or new. Its own record lists a doubt."}, {"member": "F", "note": "One k-point couples the damage to its periodic images, so each method's value includes +0.03 eV, by which a shifted 2×2 mesh changes r²SCAN's on the same structures.", "r²SCAN": -3.81, "r²SCAN+rVV10": -3.9, "PBEsol": -4.03, "RPBE": -3.44}, {"member": "Ne", "note": "One k-point couples the damage to its periodic images, so each method's value includes +0.17 eV, by which a shifted 2×2 mesh changes r²SCAN's on the same structures.", "r²SCAN": 3.27, "r²SCAN+rVV10": 3.23, "PBEsol": 2.94, "RPBE": 3.17}, {"member": "Cl", "note": "One k-point couples the damage to its periodic images, so each method's value includes +0.24 eV, by which a shifted 2×2 mesh changes r²SCAN's on the same structures.", "r²SCAN": 1.5, "r²SCAN+rVV10": 1.32, "PBEsol": 1.04, "RPBE": 1.73}, {"member": "Ar", "note": "One k-point couples the damage to its periodic images, so each method's value includes +0.17 eV, by which a shifted 2×2 mesh changes r²SCAN's on the same structures.", "r²SCAN": 3.3, "r²SCAN+rVV10": 3.26, "PBEsol": 2.97, "RPBE": 3.2}, {"member": "Kr", "note": "One k-point couples the damage to its periodic images, so each method's value includes +0.41 eV, by which a shifted 2×2 mesh changes r²SCAN's on the same structures.", "r²SCAN": 6.6, "r²SCAN+rVV10": 6.52, "PBEsol": 5.69, "RPBE": 6.21}, {"member": "Xe", "note": "One k-point couples the damage to its periodic images, so each method's value includes +0.43 eV, by which a shifted 2×2 mesh changes r²SCAN's on the same structures.", "r²SCAN": 6.74, "r²SCAN+rVV10": 6.67, "PBEsol": 5.84, "RPBE": 6.14}], "agreement": {"margin": 0.3, "all methods": {"on_each_member's_sign": {"agree": 6, "disagree": 0}, "on_each_pair's_order": {"agree": 13, "disagree": 0, "too_close_to_tell": 2}}, "r²SCAN+rVV10 against r²SCAN": {"on_each_member's_sign": {"agree": 6, "disagree": 0}, "on_each_pair's_order": {"agree": 13, "disagree": 0, "too_close_to_tell": 2}, "mean_difference": -0.0833, "mean_absolute_difference_as_percent_of_the_mean_size": 2.0, "mean_absolute_difference_in_changes_between_members_as_percent_of_their_mean_size": 1.3}, "PBEsol against r²SCAN": {"on_each_member's_sign": {"agree": 6, "disagree": 0}, "on_each_pair's_order": {"agree": 13, "disagree": 0, "too_close_to_tell": 2}, "mean_difference": -0.525, "mean_absolute_difference_as_percent_of_the_mean_size": 12.5, "mean_absolute_difference_in_changes_between_members_as_percent_of_their_mean_size": 7.8}, "RPBE against r²SCAN": {"on_each_member's_sign": {"agree": 6, "disagree": 0}, "on_each_pair's_order": {"agree": 13, "disagree": 0, "too_close_to_tell": 2}, "mean_difference": -0.0983, "mean_absolute_difference_as_percent_of_the_mean_size": 7.1, "mean_absolute_difference_in_changes_between_members_as_percent_of_their_mean_size": 9.9}}}]}